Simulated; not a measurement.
{"formula": "Ti3NbGa2", "space_group": "P-3m1", "property": "magnetic ordering temperature, exchange couplings and magnons", "method": {"name": "r²SCAN linear response, with a classical Monte Carlo", "program": "The DFT code and UppASD 6.0.2"}, "notes": ["The spins are turned slightly, with all the electrons free to relax, and the energy is mapped on E = −Σ J e·e over pairs of unit vectors, so a positive J favours parallel spins.", "The model leaves out anisotropy, which can hold a collinear order against a small gain.", "The Curie–Weiss temperature is much rougher than an ordering temperature, and can have the wrong sign where couplings compete.", "A coupling's neighbours are the number of such pairs that an atom of its first site has, on average.", "An element's sites are numbered as they come in the structure."], "caution": "Some of these results are doubtful; see the notes after them.", "values": {"neel_temperature_K": null, "mean_field_temperature_K": null, "curie_weiss_temperature_K": 49, "model_keeps_the_order": false, "magnon_bandwidth_meV": null, "mean_spins_with_what_they_induce_μB": {"Ti1": 0.66}, "chief_couplings": [{"pair": "Ti1–Ti1", "distance_Å": 4.54, "neighbours": 6, "spins": "67% opposed", "J_meV": -1.6}, {"pair": "Ti1–Ti1", "distance_Å": 5.42, "neighbours": 2, "spins": "parallel", "J_meV": 10.3}, {"pair": "Ti1–Ti1", "distance_Å": 7.07, "neighbours": 4, "spins": "opposed", "J_meV": 0.28}, {"pair": "Ti1–Ti1", "distance_Å": 7.07, "neighbours": 4, "spins": "opposed", "J_meV": 0.11}, {"pair": "Ti1–Ti1", "distance_Å": 7.07, "neighbours": 4, "spins": "parallel", "J_meV": -0.05}, {"pair": "Ti1–Ti1", "distance_Å": 7.86, "neighbours": 2, "spins": "parallel", "J_meV": 0.48}, {"pair": "Ti1–Ti1", "distance_Å": 7.86, "neighbours": 4, "spins": "opposed", "J_meV": 0.31}, {"pair": "Ti1–Ti1", "distance_Å": 9.55, "neighbours": 2, "spins": "parallel", "J_meV": 0.28}, {"pair": "Ti1–Ti1", "distance_Å": 9.55, "neighbours": 6, "spins": "67% opposed", "J_meV": -0.25}, {"pair": "Ti1–Ti1", "distance_Å": 9.55, "neighbours": 4, "spins": "opposed", "J_meV": 0.07}, {"pair": "Ti1–Ti1", "distance_Å": 10.84, "neighbours": 2, "spins": "parallel", "J_meV": 1.3}, {"pair": "Ti1–Ti1", "distance_Å": 16.26, "neighbours": 2, "spins": "parallel", "J_meV": -0.8}]}, "structure": {"cell": {"a": 4.538, "c": 5.419}, "sites": [["Ti", "1a", 0, 0, 0], ["Ti", "2d", "1/3", "2/3", 0.2708], ["Nb", "1b", 0, 0, 0.5], ["Ga", "2d", "1/3", "2/3", 0.7639]], "relaxed_in": "r²SCAN", "starting_structure": "a guess, made by putting other elements into another crystal's structure, and relaxing or resizing it with learned potentials"}, "ground_state": {"method": "r²SCAN", "program": "dft", "energy_above_hull_meV_per_atom": 0, "magnetic_order": "antiferromagnetic"}, "notes_on_the_results": {"notes": ["In this calculation it is a metal.", "All of one atom's couplings add up to: Ti1 +24.2 meV. In such a sum each counts as positive where it favours this order. The model fades them out between 12 and 24 Å, and each sum is of the faded ones, though the chief couplings are given whole. Pairs that the crystal's symmetry relates have different couplings in this order, which no Heisenberg model on a rigid lattice would give. The couplings are therefore averaged, and then add up to: Ti1 +23.6 meV. In the model, parallel spins lie 5.5 meV per spin above this order, with the structure held.", "Cooled in UppASD, the model ends in a spiral or canted state, 2.5 meV per spin below this order. That gain is 17.4% of the cooled state's energy. In that state the Ti1–Ti1 pairs at 4.54 Å that are parallel in this order have a mean cosine of −0.50, and the Ti1–Ti1 pairs at 4.54 Å that are opposed in this order have a mean cosine of −0.50. That is for the averaged couplings. With those that were calculated, a small turn lowers this order's energy markedly, so a canted state or another order may lie lower.", "In a classical Monte Carlo (UppASD) the cooled state orders at 59 K, against 111 K in mean field. Since that state isn't the collinear order that was calculated, neither of its temperatures is given as a value. Couplings from small turns may not hold so far from the calculated order, so they suggest only that turning some spins would lower it. Moments this small change their size as they turn, which the model leaves out, so the temperatures may be wrong by a factor of two or more.", "The response is on a k-mesh of 486 points, with a smearing of 0.1 eV.", "A metal's distant couplings converge slowly. In our test on 142 metals of up to 16 atoms, by the force theorem, a k-mesh 1.5 times as fine, with the couplings faded out by 36 Å, changed the mean-field temperature by a median 1%. It changed those stiffnesses and magnon speeds that we would give as values by a median 3%, and one in ten by over 14%, and it reversed the order's stability against small turns in 9 of the metals.", "The remaining notes are on the crystal's structure and ground state.", "DFT often gives a metal weak moments that the real one lacks, so this one's may not be real."]}, "run_times": {"this_property": ["r²SCAN single point (12 atoms, 72 k-points, spin-polarised, light settings): 16 s on 4 vCPUs (AMD EPYC).", "r²SCAN single point with exchange couplings (12 atoms, 486 k-points, spin-polarised): 16 min on 16 vCPUs (Intel Xeon).", "UppASD, classical Heisenberg Monte Carlo temperature scan with the model's ground state (2 spins and 596 couplings per cell, supercells of some thousands of spins): 4.9 min on 2 vCPUs (AMD EPYC).", "Together these used 4.5 vCPU-hours."]}}